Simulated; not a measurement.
{"formula": "Ba2Cu5Al5", "space_group": "Amm2", "property": "orbital make-up of the electronic states", "method": {"name": "r²SCAN, with Löwdin's projections of the states", "program": "our DFT code", "known_error": "In our tests on 61 crystals, our DFT code and VASP agreed within 0.05 eV on a centre and 1 point on a share nine times in ten, but another choice of orbitals often changes a share by 10 to 60% of itself, and typically moves a centre by 0.1 eV, or by 0.3 for an early metal's d and 0.7 for a metal's p."}, "notes": ["Our DFT code projects the states on free atoms' orbitals, made orthogonal by Löwdin's method, and our own script averages over energy, so counts and shares are approximate.", "A shell's centre is the mean energy of the middle 80% of its filled states, over all its element's atoms, and its marks are the means around their 10% and 90% points. Its count includes its share of the bonds, so a formally empty shell has one too.", "Energies are from the Fermi level, and states are counted down to −12 eV, or −17 for Ba 5p and Al 3p. A shell may have gaps between its marks, so its centre is a mean and needn't be a level. Weight in a distant band can pull a mark far out, and the centre too.", "Densities of states are of both spins, and are converged to about 5%, except beside narrow peaks and in dips. Those at the Fermi level are averaged over about 0.1 eV, so beside a steep edge they take in its tail.", "The rest of the states lies in shells that aren't named, such as most elements' outer s, or in no orbital, as between the atoms. Most metals' empty p shells aren't projected on, so their neighbours' counts and shares take in part of that weight.", "The empty d shell of Ba is projected on for the shares, and not for the counts.", "The d shell of Ba is wide enough to take in part of the neighbours' states, so its weight at the Fermi level can be too high.", "These states are calculated without spin–orbit coupling, which would split Ba 5p."], "structure": {"cell": {"a": 5.305, "b": 10.733, "c": 8.054}, "sites": [["Ba", "2a", 0, 0, 0], ["Ba", "2b", 0.5, 0, 0.323], ["Cu", "2a", 0, 0, 0.5859], ["Cu", "4d", 0, 0.2029, 0.3797], ["Cu", "4e", 0.5, 0.2004, 0.9178], ["Al", "2b", 0.5, 0, 0.7523], ["Al", "8f", 0.2469, 0.2018, 0.6467]], "relaxed_in": "r²SCAN", "starting_structure": "a guess, made by putting other elements into another crystal's structure, and relaxing or resizing it with learned potentials"}, "values": {"filled_shells": {"Ba 5p": {"electrons_per_atom": 6.0, "centre_eV": -13.69, "lower_mark_eV": -14.1, "upper_mark_eV": -12.8}, "Cu 3d": {"electrons_per_atom": 9.8, "centre_eV": -3.27, "lower_mark_eV": -4.0, "upper_mark_eV": -2.5}, "Al 3p": {"electrons_per_atom": 2.8, "centre_eV": -3.06, "lower_mark_eV": -7.1, "upper_mark_eV": -0.5}}, "states_at_the_fermi_level_per_eV_per_atom": 0.31, "mean_states_per_eV_per_atom_in_ranges_from_the_fermi_level": {"−1.5 to 0 eV": 0.43, "−0.3 to 0 eV": 0.34, "0 to 0.3 eV": 0.32, "0 to 1.5 eV": 0.32}, "shares_at_the_fermi_level_percent": {"Al 3p": 38, "Ba 5d": 31, "Cu 3d": 9, "the rest": 22}, "states_at_the_fermi_level_per_eV_per_atom_of_its_element": {"Ba 5d": 0.58, "Cu 3d": 0.066, "Al 3p": 0.28}}, "ground_state": {"method": "r²SCAN", "program": "our DFT code", "energy_above_hull_meV_per_atom": 21, "magnetic_order": "none"}, "notes_on_the_results": {"notes": ["Within 1.5 eV of the Fermi level the density of states, per eV and atom and averaged over about 0.1 eV, is highest (0.53) at −0.50 eV. Within 1.5 eV of the Fermi level it is lowest (0.23) at +0.45 eV."]}, "run_times": {"this_property": ["Our DFT code, r²SCAN single point with density of states, 2 runs (12 atoms, 252 k-points, 1,300-point k-mesh for the density of states): 54 to 59 s each on 16 vCPUs (AMD EPYC).", "Of these, the runs added for the analysis of the shells (methods run: r²SCAN) used 16 vCPU-minutes.", "Of these, the runs added for the analysis of the Fermi level (methods run: r²SCAN) used 14 vCPU-minutes.", "A calculation may also rest on runs that weren't added for it."]}}